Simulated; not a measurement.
{"property": "nucleation of a metal on a surface: a small cluster, flat against heaped", "metal": "Sn", "atoms": 4, "substrate": "hydroxylated α-Al₂O₃(0001), with 15.3 bridging OH per nm²", "series": ["Sn clusters on hydroxylated α-Al₂O₃(0001), with 15.3 bridging OH per nm², by the number of atoms", "Clusters of 4 atoms on hydroxylated α-Al₂O₃(0001), with 15.3 bridging OH per nm², by the metal", "Clusters of 4 Sn atoms, by the substrate"], "slab": "The slab was cut from the bulk crystal, with 4 Al–O₃–Al layers, of which the lowest is held. Each outer Al was replaced by three H. Its back is bare and relaxed. Its cell has 154 atoms.", "method": "Plane-wave PAW DFT, with a dipole correction, a 2×2 k-mesh and 0.03 eV of Gaussian smearing, from which the energies are extrapolated to none. r²SCAN+rVV10 (cutoff 570 eV) chose the structures. PBEsol (510 eV) and rev-vdW-DF2 (510 eV) relaxed those again wherever they give a value, with no wider search. All are on r²SCAN+rVV10's lattice. HSE06+D3(BJ) (510 eV) gives single points on r²SCAN+rVV10's structures. In the DFT code each final energy had a search for lower electronic states with collinear spins, which doesn't try every magnetic order. There is no spin–orbit, zero-point or thermal term, and no vibrations were calculated. The free atom is in each method's lowest state, which needn't be the real atom's.", "search": "The learned potentials PET-MAD-S v1.6.0 and PET-OMat-S v1.0.0 (with D3) and a third one relaxed 470 random, grown and altered starts, and any that split or came within 4.3 Å of its periodic image was dropped. r²SCAN+rVV10 at 450 eV on a 1×1 k-mesh shifted off Γ began to relax 21 of their low structures, and went on with 8, of which 4 had the full settings. A potential also chose some of the relaxations' steps, but every structure here ends on DFT's own forces (at most 0.06 eV/Å, or 0.08 in the other relaxed methods).", "definitions": "A cluster is heaped if an atom sits on top of others, or stands over 1.2 Å above one and clearly further from the slab, so an upright one counts. Any other is called flat, and can be tilted, puckered or even three-dimensional. Either may be a saddle. One under which a bond of the slab has parted counts apart, as reacted. Reactions, alloying and defects weren't searched for. But for their difference, the energies are of the lower of flat and heaped, and a positive binding is a gain.", "known_errors": "This method missed our own marks against measurements. In r²SCAN+rVV10, dimers' binding on metals had a median error of 47% (0.09 eV; always guessing the measured median gives 34%), too strong in 6 of 14, with the right sign in 10 of 11 changes over 0.1 eV. Lone atoms' binding, nearly all on metals, had a median error of 26% (0.53 eV; always guessing the measured median gives 15%), too strong in 21 of 26, with the right sign in 48 of 62 changes over 0.1 eV. Whether the flat cluster of six is the lower gave the observed wetting in 50 of 59 pairs, and wrongly said 'wets' in 9 and 'does not wet' in 0, while guessing that metals alone are wetted gets 50. No nitride, silica or passivated face was among these. A search of twice the effort from another seed, on 25 random pairs of this sort, ended over 0.1 eV lower for 8 of 129 structures and as much higher for 1 (by at most 1.2 eV, or 11% of that one's binding against free atoms). It found 6 forms that the first hadn't, and missed 3. With a denser mesh (and a metal one layer thicker) or a wider sheet, the binding per atom of 12 clusters of four against free atoms moved by at most 0.09 eV (2%). Heaped less flat moved by at most 0.11 eV (10% of its mean size), but for one case whose new search missed the lowest heap, by 2.0 eV.", "doubts": ["Some of these results are doubtful; see the notes after them."], "note": "Its flat form's atoms differ in height by 0.9 Å, so that form isn't a level layer.", "energies_eV": {"heaped less flat, for the whole cluster (positive if flat is lower)": {"r²SCAN+rVV10": -0.09, "PBEsol": -0.16, "rev-vdW-DF2": -0.08, "HSE06+D3(BJ)": -0.11}, "binding per atom, against lone adatoms": {"r²SCAN+rVV10": 1.28, "PBEsol": 1.55, "rev-vdW-DF2": 1.37, "HSE06+D3(BJ)": 1.3}, "binding of the last atom, against a lone adatom": {"r²SCAN+rVV10": 2.59, "PBEsol": 2.99, "rev-vdW-DF2": 2.65}, "binding per atom, against free atoms": {"r²SCAN+rVV10": 2.65, "PBEsol": 2.79, "rev-vdW-DF2": 2.62, "HSE06+D3(BJ)": 2.73}, "binding against two clusters, of 2 and 2 atoms": {"r²SCAN+rVV10": 2.34, "PBEsol": 2.46, "rev-vdW-DF2": 2.19, "HSE06+D3(BJ)": 2.23}}, "agreement_on_the_sign": {"heaped less flat, for the whole cluster (positive if flat is lower)": "all 4 methods agree", "binding per atom, against lone adatoms": "all 4 methods agree"}, "structures_in_r²SCAN+rVV10": {"surface_cell_ang": [[12.58, 0.0], [-6.29, 10.89]], "flat": {"shape": "planar", "raised_atoms": 0, "distances_between_neighbours_ang": [2.76, 2.84, 2.86, 2.87, 3.0], "each_atom's_nearest_in_the_slab_ang": ["O 2.42, H 2.67, H 2.67", "H 2.64", "H 3.19, H 3.37, O 3.38, H 3.49", "O 2.76, H 2.90, H 3.01"], "heights_over_the_clean_slab's_highest_atom_but_H_ang": [2.44, 3.33, 3.38, 2.76], "largest_move_of_a_slab_atom_but_H_ang": 0.11, "bader_charge_e": 0.09, "atoms'_Hirshfeld_moments_muB": [0.0, 0.0, 0.0, 0.0], "moment_of_the_cell_muB": 0.0, "highest_filled_and_lowest_empty_level_on_the_mesh_from_the_vacuum_eV": [-4.89, -3.12], "binding_within_the_cluster_lifted_off_and_frozen_eV": 9.08, "binding_of_that_frozen_cluster_to_the_slab_eV": 1.43, "distance_to_its_periodic_image_ang": 8.4, "atoms_from_its_middle_ang": ["Sn -0.44 2.32 -0.54", "Sn -1.42 -0.22 0.35", "Sn 0.37 -2.32 0.40", "Sn 1.49 0.22 -0.21"], "nearest_slab_atoms_ang": ["O -0.41 2.05 -2.94", "H -0.87 -0.86 -2.15", "H 0.34 2.67 -3.06", "H -1.89 3.92 -2.11", "O 1.48 0.14 -2.98", "H 1.93 -0.72 -2.92", "H -2.93 1.85 -2.10", "H 2.60 2.23 -2.16", "H 0.70 4.93 -2.12", "H 1.20 -2.21 -2.86", "O 0.37 -2.69 -2.96"]}, "heaped": {"shape": "planar", "raised_atoms": 1, "distances_between_neighbours_ang": [2.77, 2.83, 2.94, 2.94, 2.95], "each_atom's_nearest_in_the_slab_ang": ["O 2.34", "H 2.72, H 2.89", "H 3.08, H 3.13", "O 2.82, H 3.04, H 3.08, H 3.15, H 3.22"], "heights_over_the_clean_slab's_highest_atom_but_H_ang": [2.25, 3.15, 3.71, 2.79], "largest_move_of_a_slab_atom_but_H_ang": 0.17, "bader_charge_e": 0.1, "atoms'_Hirshfeld_moments_muB": [0.0, 0.0, 0.0, 0.0], "moment_of_the_cell_muB": 0.0, "highest_filled_and_lowest_empty_level_on_the_mesh_from_the_vacuum_eV": [-4.85, -2.96], "binding_within_the_cluster_lifted_off_and_frozen_eV": 9.02, "binding_of_that_frozen_cluster_to_the_slab_eV": 1.59, "distance_to_its_periodic_image_ang": 8.0, "atoms_from_its_middle_ang": ["Sn 0.96 -2.20 -0.72", "Sn -1.32 -0.58 0.18", "Sn -0.95 2.11 0.74", "Sn 1.31 0.67 -0.19"], "nearest_slab_atoms_ang": ["O 0.67 -1.58 -2.96", "H -1.02 0.84 -2.13", "H -0.23 -1.20 -3.00", "O 1.43 1.02 -2.99", "H -2.30 -2.07 -2.10", "O 2.32 -3.60 -3.03", "H 2.17 1.65 -2.98", "H -0.01 2.78 -2.12", "O -0.22 -3.96 -2.97", "H 3.06 -2.98 -2.98", "H 3.46 -0.77 -2.11", "H -3.61 -0.25 -2.10", "H 0.21 -4.78 -2.72"]}}, "states_in_HSE06+D3(BJ)": {"flat": {"moment_of_the_cell_muB": 0.0, "highest_filled_and_lowest_empty_level_on_the_mesh_from_the_vacuum_eV": [-4.99, -2.9]}, "heaped": {"moment_of_the_cell_muB": 0.0, "highest_filled_and_lowest_empty_level_on_the_mesh_from_the_vacuum_eV": [-5.02, -2.72]}, "clean slab": {"band_edges_from_the_vacuum_on_a_3x3_mesh_through_Gamma_eV": [-6.32, -0.63]}, "D3's_part_of_heaped_less_flat_which_can_jump_with_coordination_eV": -0.02}, "lone_adatom": {"binding_against_the_free_atom_eV": {"r²SCAN+rVV10": 1.37, "PBEsol": 1.24, "rev-vdW-DF2": 1.25, "HSE06+D3(BJ)": 1.43}, "in_r²SCAN+rVV10": {"each_atom's_nearest_in_the_slab_ang": ["O 2.28"], "heights_over_the_clean_slab's_highest_atom_but_H_ang": [2.31], "largest_move_of_a_slab_atom_but_H_ang": 0.09, "bader_charge_e": 0.04, "atoms'_Hirshfeld_moments_muB": [1.5], "moment_of_the_cell_muB": 2.0, "highest_filled_and_lowest_empty_level_on_the_mesh_from_the_vacuum_eV": [-3.88, -2.14]}}, "free_atom's_unpaired_electrons": {"r²SCAN+rVV10": 2.0, "PBEsol": 2.0, "rev-vdW-DF2": 2.0, "HSE06+D3(BJ)": 2.0}, "clean_slab_in_r²SCAN+rVV10": {"band_edges_from_the_vacuum_on_a_3x3_mesh_through_Gamma_eV": [-5.57, -0.57]}, "other_runs": "Those of the lone adatom, the clean slab and the other references are in this pair's record of two atoms, and each smaller cluster's in its own.", "notes_on_the_results": {"doubts": ["Under the flat cluster of 3, a slab atom over 4.5 Å away moved by 1.2 Å, so its energy may include a change of the surface itself.", "Under the heaped cluster, a slab atom over 4.5 Å away moved by 1.2 Å, so its energy may include a change of the surface itself.", "The program questioned the state or energy of the free atom in PBEsol (fractionally_occupied_shell) and the free atom in rev-vdW-DF2 (fractionally_occupied_shell)."]}, "run_times": ["relaxations with a learned potential, and not DFT, 5 runs (158 atoms): 1 to 27 s each on one shared H100.", "search for a cluster's structures on the learned potential PET-MAD-S v1.6.0 (158 atoms): 924 s on 8 vCPUs (AMD EPYC).", "search for a cluster's structures on the learned potential PET-OMat-S v1.0.0 (158 atoms): 1,472 s on 8 vCPUs (AMD EPYC).", "r²SCAN+rVV10 points of a first look at a cluster, in the DFT code, 8 runs (158 atoms): 122 to 724 s each on 8 vCPUs (AMD EPYC, AMD EPYC 9755, Intel Xeon).", "r²SCAN+rVV10 points of a first look at a cluster (first steps chosen on PET-MAD-S v1.6.0, corrected to them), in the DFT code, 6 runs (158 atoms): 214 to 446 s each on 8 vCPUs (AMD EPYC, AMD EPYC 9755, Intel Xeon).", "r²SCAN+rVV10 points of a first look at a cluster (first steps chosen on PET-OMat-S v1.0.0, corrected to them), in the DFT code, 7 runs (158 atoms): 188 to 460 s each on 8 vCPUs (AMD EPYC 9755, Intel Xeon).", "r²SCAN+rVV10 points that relax a cluster, in the DFT code, 4 runs (158 atoms): 25 to 58 s each on 8 vCPUs (AMD EPYC, AMD EPYC 9755, Intel Xeon).", "r²SCAN+rVV10 points that relax a cluster (first steps chosen on PET-MAD-S v1.6.0, corrected to them), in the DFT code, 2 runs (158 atoms): 123 to 129 s each on 8 vCPUs (AMD EPYC 9755).", "r²SCAN+rVV10 points that relax a cluster (first steps chosen on PET-OMat-S v1.0.0, corrected to them), in the DFT code, 2 runs (158 atoms): 120 to 136 s each on 8 vCPUs (AMD EPYC 9755, Intel Xeon).", "r²SCAN+rVV10 points that relax a cluster, with the search for lower states, in the DFT code (158 atoms): 314 s on 16 vCPUs (AMD EPYC).", "r²SCAN+rVV10 points that relax a cluster, with the search for lower states (first steps chosen on PET-MAD-S v1.6.0, corrected to them), in the DFT code (158 atoms): 300 s on 16 vCPUs (AMD EPYC).", "r²SCAN+rVV10 points that relax a cluster, with the search for lower states (first steps chosen on PET-OMat-S v1.0.0, corrected to them), in the DFT code, 2 runs (158 atoms): 314 to 655 s each on 16 vCPUs (AMD EPYC, AMD EPYC 9755).", "PBEsol points that relax a cluster, with the search for lower states, in the DFT code (158 atoms): 233 s on 16 vCPUs (Intel Xeon 6975P-C).", "rev-vdW-DF2 points that relax a cluster, with the search for lower states, in the DFT code (158 atoms): 381 s on 16 vCPUs (AMD EPYC).", "HSE06+D3(BJ) single point of a cluster on its slab, with the search for lower states, in the DFT code, 2 runs (158 atoms): 1,528 to 2,116 s each on 32 vCPUs (AMD EPYC 9755).", "r²SCAN+rVV10 single points of a cluster lifted off its slab, with the search for lower states, in the DFT code, 2 runs (4 atoms): 57 to 112 s each on 8 vCPUs (AMD EPYC, Intel Xeon).", "PBEsol points that relax a cluster, with the search for lower states (first steps chosen on PET-OMat-S v1.0.0, corrected to them), in the DFT code (158 atoms): 226 s on 16 vCPUs (Intel Xeon).", "rev-vdW-DF2 points that relax a cluster, with the search for lower states (first steps chosen on PET-OMat-S v1.0.0, corrected to them), in the DFT code (158 atoms): 231 s on 16 vCPUs (Intel Xeon)."]}